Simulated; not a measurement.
{"material": "amorphous Si₇₈Sc₂₂ oxide", "family": "silicate, aluminate and oxynitride glasses", "design": {"Al": 0, "Mg": 0, "Sr": 0, "La": 0, "Y": 0, "Sc": 22, "Ta": 0, "Ti": 0, "nitrogen": 0}, "nominal_atomic_percent": {"Si": 26.99, "Sc": 7.61, "O": 65.4}, "method": "One small cell of this glass, which a learned potential quenched from the melt. r²SCAN in the DFT code relaxed the atoms without spin, in a cell whose volume the potential had set, and HSE06 was run on the result. A gap lies between a cell's highest filled and lowest empty levels at Γ, so tail and defect states count. The formation energy is from the elements' crystals and O₂ and N₂ molecules, with no correction. The quench is many orders of magnitude faster than any real melt's, and the glass has no hydrogen or pores, so a deposited film may be denser or lighter. This composition may crystallise or unmix when it is really melted.", "check_against_measurements": "None of these values has been checked against measurements.", "atoms_in_the_cell": {"O": 53, "Sc": 6, "Si": 22}, "shows_crystalline_order": false, "formation_energy_ev_per_atom": -3.009, "r2scan_gap_ev": 3.669, "hse06_gap_ev": 4.69, "relaxation": {"converged": true, "steps": 8, "energy_change_ev": -0.172, "largest_force_left_ev_per_angstrom": 0.048}, "structure_from_the_learned_potential": {"cubic_cell_side_angstrom": 10.545, "positions_angstrom": {"O": [[2.252, 9.201, 5.234], [5.672, 9.952, 9.674], [2.855, 2.775, 4.768], [5.071, 8.05, 7.933], [9.57, 6.164, 6.908], [4.758, 3.724, 3.222], [0.044, 2.487, 2.751], [0.75, 0.226, 9.297], [9.013, 10.525, 6.668], [4.476, 5.903, 6.631], [4.208, 1.56, 9.715], [2.209, 4.016, 2.502], [3.829, 10.068, 3.371], [7.384, 0.054, 4.644], [0.934, 9.09, 7.417], [7.506, 3.498, 3.527], [2.196, 6.964, 6.594], [3.078, 5.437, 4.482], [5.445, 3.322, 8.121], [3.056, 3.883, 9.364], [6.209, 5.782, 3.729], [10.364, 4.676, 5.067], [8.266, 1.585, 0.038], [8.771, 6.21, 4.047], [7.855, 5.074, 9.858], [0.189, 7.574, 5.136], [2.506, 1.546, 2.036], [9.427, 2.436, 8.277], [6.905, 6.935, 6.529], [9.452, 9.377, 3.317], [7.098, 1.871, 6.54], [6.467, 10.017, 7.115], [7.825, 4.315, 7.257], [1.62, 5.724, 0.188], [9.322, 4.582, 1.363], [0.457, 7.565, 1.807], [3.139, 9.785, 8.841], [9.682, 6.731, 10.318], [4.758, 8.198, 5.278], [1.016, 3.089, 0.368], [0.765, 2.286, 6.437], [5.82, 3.866, 5.562], [2.214, 4.411, 6.719], [7.242, 10.206, 2.005], [1.348, 8.141, 9.854], [1.389, 9.819, 2.414], [0.376, 4.413, 8.863], [9.758, 9.618, 0.746], [3.636, 10.095, 0.837], [7.101, 8.228, 3.681], [7.681, 6.628, 1.652], [3.252, 2.109, 7.34], [7.567, 8.329, 9.023]], "Sc": [[10.402, 0.876, 7.647], [9.988, 3.985, 7.124], [7.966, 6.348, 8.107], [7.972, 10.243, 0.214], [9.388, 3.921, 3.31], [9.227, 3.125, 10.133]], "Si": [[2.264, 2.832, 6.273], [3.711, 9.178, 4.658], [7.413, 6.729, 3.27], [5.352, 7.251, 6.539], [6.264, 9.054, 8.404], [10.493, 9.132, 2.073], [4.013, 2.757, 8.645], [2.791, 10.524, 2.133], [2.994, 5.672, 6.089], [7.529, 0.346, 6.231], [0.667, 7.045, 0.273], [6.131, 4.159, 4.0], [7.821, 9.667, 3.385], [1.394, 2.72, 1.94], [6.572, 3.351, 6.912], [9.84, 6.221, 5.303], [1.58, 4.311, 9.921], [8.578, 5.8, 0.571], [1.543, 9.438, 8.937], [4.134, 10.507, 9.904], [3.249, 3.988, 3.728], [1.304, 8.198, 6.121]]}}, "structure_relaxed_by_dft": {"cubic_cell_side_angstrom": 10.545, "positions_angstrom": {"O": [[2.205, 9.167, 5.173], [5.675, 9.952, 9.679], [2.843, 2.787, 4.766], [5.044, 8.054, 7.942], [9.554, 6.175, 6.911], [4.786, 3.708, 3.225], [0.082, 2.484, 2.736], [0.788, 0.244, 9.261], [8.997, 10.483, 6.773], [4.485, 5.911, 6.628], [4.182, 1.551, 9.703], [2.241, 4.027, 2.492], [3.822, 10.045, 3.344], [7.421, 0.045, 4.684], [0.953, 9.089, 7.397], [7.539, 3.49, 3.572], [2.199, 6.957, 6.571], [3.098, 5.421, 4.484], [5.435, 3.299, 8.112], [3.065, 3.893, 9.343], [6.216, 5.77, 3.717], [10.364, 4.682, 5.065], [8.208, 1.604, 0.061], [8.775, 6.196, 4.034], [7.859, 5.113, 9.864], [0.156, 7.57, 5.135], [2.551, 1.564, 2.028], [9.426, 2.448, 8.291], [6.894, 6.96, 6.51], [9.457, 9.351, 3.319], [7.137, 1.871, 6.561], [6.442, 10.013, 7.124], [7.808, 4.324, 7.276], [1.641, 5.733, 0.191], [9.325, 4.57, 1.352], [0.48, 7.583, 1.806], [3.152, 9.775, 8.817], [9.704, 6.728, 10.332], [4.73, 8.226, 5.285], [1.058, 3.099, 0.358], [0.747, 2.316, 6.43], [5.819, 3.853, 5.567], [2.245, 4.402, 6.731], [7.238, 10.217, 2.056], [1.358, 8.156, 9.86], [1.367, 9.85, 2.378], [0.392, 4.448, 8.856], [9.715, 9.608, 0.74], [3.612, 10.072, 0.807], [7.107, 8.223, 3.714], [7.728, 6.65, 1.666], [3.227, 2.093, 7.339], [7.537, 8.298, 8.992]], "Sc": [[10.403, 0.907, 7.652], [10.002, 3.981, 7.152], [7.954, 6.349, 8.109], [7.93, 10.267, 0.266], [9.41, 3.924, 3.293], [9.134, 3.133, 10.148]], "Si": [[2.258, 2.834, 6.271], [3.663, 9.133, 4.605], [7.422, 6.732, 3.269], [5.348, 7.264, 6.561], [6.247, 9.048, 8.409], [10.469, 9.133, 2.054], [4.0, 2.751, 8.632], [2.777, 10.533, 2.098], [3.004, 5.657, 6.083], [7.539, 0.333, 6.275], [0.682, 7.049, 0.276], [6.153, 4.152, 4.01], [7.833, 9.661, 3.42], [1.425, 2.738, 1.923], [6.574, 3.341, 6.915], [9.814, 6.205, 5.306], [1.591, 4.326, 9.911], [8.599, 5.804, 0.58], [1.555, 9.444, 8.923], [4.136, 10.497, 9.88], [3.276, 3.978, 3.72], [1.277, 8.175, 6.116]]}}, "run_times": ["a learned potential's quench at 7 K/ps in LAMMPS, 4 melts to a run, 4 runs (399 to 401 atoms): 2,831 to 3,118 s each on 4 vCPUs (AMD EPYC, Intel Xeon).", "a learned potential's quench of 6 small cells in LAMMPS (81 atoms): 155 s on 4 vCPUs (AMD EPYC).", "r²SCAN relaxation, 6 runs (78 to 81 atoms): 39 to 71 s each on 16 vCPUs (AMD EPYC, Intel Xeon).", "r²SCAN single point, 6 runs (78 to 81 atoms): 5 to 8 s each on 16 vCPUs (AMD EPYC, Intel Xeon).", "HSE06 single point, 6 runs (78 to 81 atoms): 11 to 17 s each on 16 vCPUs (AMD EPYC)."]}